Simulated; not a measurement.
{"formula": "FrGdHgS3", "space_group": "Cmcm", "property": "altermagnetism and spin splitting", "method": {"name": "r²SCAN+rVV10", "program": "dft", "known_error": "Its classing of a given order agreed with a second analysis for all 137 antiferromagnets in our tests, so it is as sure as the calculated order and structure."}, "notes": ["The values leave out spin–orbit coupling.", "The remaining notes are on the crystal's structure and ground state.", "Nearly all the compounds of Fr from which the hull is built are copies of like elements' compounds, so a missing competing phase is likelier than usual.", "The gap in r²SCAN+rVV10 is typically 20 to 30% too narrow, by our tests.", "r²SCAN+rVV10 can choose the wrong magnetic order, or give one to a crystal that really has none."], "structure": {"cell": {"a": 4.153, "b": 15.654, "c": 10.74}, "sites": [["Fr", "4c", 0, 0.2632, 0.25], ["Gd", "4a", 0, 0, 0], ["Hg", "4c", 0, 0.5531, 0.25], ["S", "4c", 0, 0.9474, 0.25], ["S", "8f", 0, 0.3824, 0.5404]], "relaxed_in": "r²SCAN+rVV10", "starting_structure": "a guess, made by putting other elements into a structure that a learned potential had relaxed, and scaling its cell"}, "values": {"is_altermagnet": false, "largest_spin_moment_within_a_sphere_μB": 6.96, "best_other_order_less_best_altermagnet_meV_per_magnetic_atom": -1.3}, "ground_state": {"method": "r²SCAN+rVV10", "program": "dft", "energy_above_hull_meV_per_atom": 0, "magnetic_order": "antiferromagnetic"}, "notes_on_the_results": {"notes": ["In the calculated order, spins are opposed in all of the Gd–Gd pairs at 4.15 Å and in all at 5.37 Å. The real crystal's pattern can be another.", "It isn't an altermagnet, since a translation takes one spin's atoms to the other's, which makes the two spins' bands the same at every k-point. Of the orders that were searched, the best altermagnet lies 1.3 meV per Gd higher. That compares the best order of each sort on the structure and k-points of the search's rougher runs, and so leaves out what each gains by relaxing."]}}